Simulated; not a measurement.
{"formula": "Ni2Al9", "space_group": "P2_1/c", "property": "orbital make-up of the electronic states", "method": {"name": "r²SCAN, with Löwdin's projections of the states", "program": "our DFT code", "known_error": "In our tests on 61 crystals, our DFT code and VASP agreed within 0.05 eV on a centre and 1 point on a share nine times in ten, but another choice of orbitals often changes a share by 10 to 60% of itself, and typically moves a centre by 0.1 eV, or by 0.3 for an early metal's d and 0.7 for a metal's p."}, "notes": ["Our DFT code projects the states on free atoms' orbitals, made orthogonal by Löwdin's method, and our own script averages over energy, so counts and shares are approximate.", "A shell's centre is the mean energy of the middle 80% of its filled states, over all its element's atoms, and its marks are the means around their 10% and 90% points. Its count includes its share of the bonds, so a formally empty shell has one too.", "Energies are from the Fermi level, and states are counted down to −12 eV, or −17 for Al 3p. A shell may have gaps between its marks, so its centre is a mean and needn't be a level. Weight in a distant band can pull a mark far out, and the centre too.", "Densities of states are of both spins, and are converged to about 5%, except beside narrow peaks and in dips. Those at the Fermi level are averaged over about 0.1 eV, so beside a steep edge they take in its tail.", "The rest of the states lies in shells that aren't named, such as most elements' outer s, or in no orbital, as between the atoms. Most metals' empty p shells aren't projected on, so their neighbours' counts and shares take in part of that weight."], "values": {"filled_shells": {"Ni 3d": {"electrons_per_atom": 8.9, "centre_eV": -3.17, "lower_mark_eV": -4.4, "upper_mark_eV": -1.9}, "Al 3p": {"electrons_per_atom": 2.1, "centre_eV": -4.48, "lower_mark_eV": -8.9, "upper_mark_eV": -1.1}}, "states_at_the_fermi_level_per_eV_per_atom": 0.34, "mean_states_per_eV_per_atom_in_ranges_from_the_fermi_level": {"−1.5 to 0 eV": 0.3, "−0.3 to 0 eV": 0.28, "0 to 0.3 eV": 0.35, "0 to 1.5 eV": 0.36}, "shares_at_the_fermi_level_percent": {"Al 3p": 55, "Ni 3d": 17, "the rest": 28}, "states_at_the_fermi_level_per_eV_per_atom_of_its_element": {"Ni 3d": 0.32, "Al 3p": 0.23}}, "structure": {"cell": {"a": 6.154, "b": 6.205, "c": 8.614, "beta": 96.62}, "sites": [["Ni", "4e", 0.2658, 0.1217, 0.8354], ["Al", "2a", 0, 0, 0], ["Al", "4e", 0.089, 0.7121, 0.2322], ["Al", "4e", 0.2076, 0.1109, 0.5443], ["Al", "4e", 0.3907, 0.7013, 0.4941], ["Al", "4e", 0.4035, 0.0264, 0.2667]], "relaxed_in": "r²SCAN", "starting_structure": "a guess, made by putting other elements into another crystal's structure, and relaxing or resizing it with learned potentials"}, "ground_state": {"method": "r²SCAN", "program": "our DFT code", "energy_above_hull_meV_per_atom": 10, "magnetic_order": "none"}, "notes_on_the_results": {"notes": ["Within 1.5 eV of the Fermi level the density of states, per eV and atom and averaged over about 0.1 eV, is highest (0.42) at the upper end of that range. Within 1.5 eV of the Fermi level it is lowest (0.23) at −0.35 eV."]}, "run_times": {"this_property": ["Our DFT code, r²SCAN single point with density of states (22 atoms, 144 k-points, 968-point k-mesh for the density of states): 37 s on 16 vCPUs (AMD EPYC)."]}}